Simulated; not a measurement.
{"formula": "Nb3CoAl2C", "space_group": "Fd-3m", "property": "magnetocrystalline anisotropy and orbital moments", "method": {"name": "r²SCAN with spin–orbit coupling, by second variation with a local stand-in for r²SCAN's exchange–correlation kernel in the spins' response", "program": "dft", "known_error": "We haven't tested its orbital moments against measurements."}, "notes": ["Orbital moments are means over a site's atoms, within atomic spheres, in second variation, and positive where parallel to the atom's spin.", "The finest k-mesh has 125 points, with 211 empty bands and a smearing of 0.1 eV."], "caution": "The crystal's structure or ground state is in some doubt; see the notes after the results.", "structure": {"origin_choice": 2, "cell": {"a": 11.595}, "sites": [["Nb", "48f", 0.4354, 0.125, 0.125], ["Co", "16c", 0, 0, 0], ["Al", "32e", 0.2065, 0.2065, 0.2065], ["C", "16d", 0.5, 0.5, 0.5]], "relaxed_in": "r²SCAN", "starting_structure": "a guess, made by putting other elements into another crystal's structure, and relaxing or resizing it with learned potentials"}, "values": {"anisotropy_constant_MJ_per_m3": null, "orbital_moments_μB": {"spins along a": {"Co": 0.018}}}, "ground_state": {"method": "r²SCAN", "program": "dft", "energy_above_hull_meV_per_atom": 0, "magnetic_order": "ferromagnetic", "kind_of_order_is_decided_in_this_method": false}, "notes_on_the_results": {"notes": ["Spin–orbit coupling is added to the collinear state by second variation. In r²SCAN the spin moments within atomic spheres are Co 0.32 μB.", "The crystal and its order are cubic, so to second order in the coupling no direction is favoured. The fourth-order constant that is left isn't calculated. In a metal it is usually some hundredths of a MJ/m³, but can be much more where an atom has a large orbital moment.", "The remaining notes are on the crystal's structure and ground state.", "The magnetic order is undecided, since the lowest states are too close to rank with confidence. DFT often gives a metal weak moments that the real one lacks, so this one's may not be real."]}, "run_times": {"this_property": ["r²SCAN single point with force-theorem magnetic anisotropy (28 atoms, 5×5×5 k-mesh, spin-polarised): 54 s on 16 vCPUs (AMD EPYC)."]}}